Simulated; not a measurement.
{"property": "how strain changes a point defect's energies", "host": "monoclinic HfO2", "formula": "HfO2", "defect": "Ba on a site of Hf paired with W on a site of Hf", "symbol": "Ba_Hf–W_Hf", "method": "Plane-wave PAW DFT, in a supercell of 144 sites with one k-point away from Γ, Gaussian smearing of 0.01 eV and no symmetry, at 0 K and without vibrations, dispersion or spin–orbit coupling. Each charge starts from its own lowest site, structure and spin, which a search of many sites, rebonded shapes and random moves had found in r²SCAN and HSE06, without strain and with an older build. HSE06 relaxed the atoms to 0.005 eV/Å without strain, and to 0.01 at each strain of the series. DD-r²SCAN and r²SCAN each moved the atoms again, without strain. Each method has its own lattice and elastic constants, and its cutoff's middle is 510 eV in HSE06, 570 eV in DD-r²SCAN and 570 eV in r²SCAN. DD-r²SCAN is a dielectric-dependent global hybrid on r²SCAN, whose 22.0% of exact exchange is the inverse of r²SCAN's optical permittivity. Each relaxed cell was searched for lower electronic states, with an open shell's net spin held. A strained one starts from the unstrained structure and magnetic order, so another form may come lower under strain. Dipoles come from the stress less the perfect supercell's, averaged over the defect's own symmetry. Charged formation energies have Kumagai and Oba's correction, with r²SCAN's static permittivity and its slope in the strain. Their dipoles take the band edge's own slope, in place of the program's estimated offset.", "known_error": "Against measurements, and as a share of their mean size, HSE06 missed the volumes of 12 dopants in Si, Ge, GaAs and diamond by 20% on average, the pressure shifts of 16 levels in Si, Ge, GaAs and InP by 19%, and the traceless dipoles of 6 defects in Si and diamond by 26%, with every clear sign right. Most of those levels' shifts are largely the band's own. No other host was checked, and so no oxide or nitride.", "definitions": "Strain and stress are positive in tension. The conventional cell's a lies along x and its b in the plane of x and y, and tensors are listed as xx, yy, zz, yz, xz and xy. The elastic dipole is minus the formation energy's slope in the strain, with the atoms' chemical potentials fixed. The relaxation volume is that energy's slope in the pressure, where 1 Å³ is 6.24 meV/GPa. It's the crystal's change of volume at a fixed number of sites. An atom's listed neighbours are only its nearest, and may leave out bonds that are over about a tenth longer. A charged defect's values depend on where its electrons go, and have the Fermi level tied to the valence band's top unless they name the conduction band. Where a strain splits either edge, dipoles and slopes take its mean, while the series takes the highest valence state and the lowest conduction one. Under biaxial strain the crystal is a film on the named plane with a free face, and under uniaxial stress a bar along the named direction with free sides, both by linear elasticity. The values hold only for the printed form and its copies under the host's symmetry. Any form on an unlike site or along an unlike bond wasn't strained, though it can lie close in energy and have slopes of the other sign.", "notes": ["By the search it can also take the charge -3, +1, +2 and +3, at which it wasn't strained.", "All the methods share a supercell and k-point that needn't have the host's symmetry. Where an unpaired electron has nearly equal orbitals to choose from, that can pick one or turn the dipole.", "At a biaxial strain of -2% in HSE06, the charge -2 may have changed its form, as an atom moved 0.34 Å."], "host_crystal": {"space_group": "P2_1/c", "a_b_c_Å": {"HSE06": [5.127, 5.174, 5.302], "DD-r²SCAN": [5.102, 5.164, 5.274], "r²SCAN": [5.113, 5.182, 5.295]}, "β_in_HSE06_degrees": 99.6, "volume_per_atom_Å3": {"HSE06": 11.56, "DD-r²SCAN": 11.42, "r²SCAN": 11.53}, "bulk_modulus_GPa": {"HSE06": 209, "DD-r²SCAN": 202, "r²SCAN": 195}, "elastic_constants_in_HSE06_GPa": {"C11": 358, "C12": 180, "C13": 107, "C15": 45, "C22": 421, "C23": 174, "C25": -9, "C33": 305, "C35": 2, "C44": 97, "C46": -11, "C55": 101, "C66": 141}, "band_gap_eV": {"HSE06": 5.72, "DD-r²SCAN": 6.59, "r²SCAN": 4.59}, "gap_under_pressure_meV_per_GPa": {"HSE06": 0.4, "DD-r²SCAN": 7.8, "r²SCAN": 5.4}, "dipole_to_add_per_unit_charge_for_the_conduction_band_in_HSE06_eV": [0.9, 1.7, -2.1, 0.0, -2.7, 0.0]}, "states": [{"charge": 0, "net_spin_μB": 0, "structure_in_HSE06": {"point_group_within_0.1_Å": "1", "in_words": "One Ba has 3 O at 2.35 to 2.39 Å, 4 O at 2.54 to 2.60 Å and 1 W at 3.38 Å, and lies 0.31 Å from a site of Hf, which in the perfect crystal has 7 neighbours at a mean 2.15 Å. One W has 6 O at 1.81 to 2.07 Å and 1 O at 2.34 Å, and lies 0.16 Å from a site of Hf, which in the perfect crystal has 7 neighbours at a mean 2.15 Å. The host's other largest moves are O by 0.60 Å, O by 0.54 Å, O by 0.43 Å and O by 0.40 Å.", "nearest_atoms_Å": ["Ba -1.16 0.17 -1.22", "W 1.15 -0.16 1.22", "O -0.28 0.94 1.07", "O 0.87 -0.86 -0.49", "O -0.03 -1.51 1.80", "O 1.84 1.28 2.45", "O 2.93 -0.92 0.52", "O 2.13 -1.10 2.79", "O 2.18 1.49 -0.08", "O -0.20 2.22 -1.82", "O -2.24 -1.33 -2.74", "O -2.63 -1.35 0.19", "O -2.60 1.52 -2.88", "O -2.97 1.55 0.04"]}, "Bader_charges_and_volumes_in_HSE06": "Ba +1.57 e and 19.4 Å³; W +3.19 e and 8.6 Å³; the perfect host's Hf +2.77 e and 9.8 Å³; the perfect host's O -1.39 e and 12.5 Å³", "elastic_dipole_eV": {"HSE06": [26.4, 20.2, 20.9, -2.3, 8.1, 5.6], "DD-r²SCAN": [26.8, 20.9, 20.4, -2.3, 9.1, 5.5], "r²SCAN": [26.5, 20.8, 20.1, -2.3, 8.8, 5.4]}, "relaxation_volume_Å3": {"HSE06": 16.6, "DD-r²SCAN": 16.6, "r²SCAN": 17.1}, "slopes_of_the_formation_energy": {"meV_per_%_of_biaxial_strain": {"(0 0 1)": {"HSE06": -246, "DD-r²SCAN": -255, "r²SCAN": -254}}, "meV_per_%_of_strain_under_uniaxial_stress": {"[1 0 0]": {"HSE06": -120, "DD-r²SCAN": -123, "r²SCAN": -120}}}}, {"charge": -1, "net_spin_μB": 1, "structure_in_HSE06": {"point_group_within_0.04_Å": "1", "in_words": "One W has 1 O at 1.76 Å and 5 O at 1.92 to 2.11 Å, and lies 0.29 Å from a site of Hf, which in the perfect crystal has 7 neighbours at a mean 2.15 Å. One Ba has 7 O at 2.34 to 2.63 Å and 1 Hf at 3.38 Å, and lies 0.32 Å from a site of Hf, which in the perfect crystal has 7 neighbours at a mean 2.15 Å. The host's other largest moves are O by 0.69 Å, O by 0.49 Å, O by 0.38 Å and O by 0.35 Å. The largest moments, in μB, are 0.77 on W.", "nearest_atoms_Å": ["W 1.30 1.28 -0.28", "Ba -1.29 -1.28 0.28", "O 0.69 0.07 0.85", "O -0.31 2.32 -0.44", "O 0.57 0.47 -1.91", "O 2.42 2.66 -1.28", "O 2.05 2.47 1.29", "O 2.89 0.08 -0.98", "O -0.34 -3.32 -0.38", "O -2.37 0.24 -1.25", "O -0.65 -2.15 2.52", "O -2.80 0.25 1.65", "O -2.74 -2.61 -1.41", "O -3.20 -2.65 1.47", "O 2.81 -0.15 1.89", "Hf 1.04 -1.03 2.72"]}, "Bader_charges_and_volumes_in_HSE06": "W +2.85 e and 9.8 Å³; Ba +1.56 e and 19.6 Å³", "elastic_dipole_eV": {"HSE06": [29.9, 23.3, 25.7, -2.4, 7.1, -9.5], "DD-r²SCAN": [31.2, 24.5, 26.9, -2.4, 7.7, -9.5], "r²SCAN": [30.3, 24.1, 25.9, -2.3, 7.6, -9.2]}, "relaxation_volume_Å3": {"HSE06": 19.8, "DD-r²SCAN": 21.2, "r²SCAN": 21.3}, "relaxation_volume_with_the_Fermi_level_at_the_conduction_band_Å3": {"HSE06": 19.7, "DD-r²SCAN": 19.9, "r²SCAN": 20.4}, "slopes_of_the_formation_energy": {"meV_per_%_of_biaxial_strain": {"(0 0 1)": {"HSE06": -271, "DD-r²SCAN": -278, "r²SCAN": -273}}, "meV_per_%_of_strain_under_uniaxial_stress": {"[1 0 0]": {"HSE06": -142, "DD-r²SCAN": -155, "r²SCAN": -147}}}}, {"charge": -2, "net_spin_μB": 2, "structure_in_HSE06": {"point_group_within_0.04_Å": "1", "in_words": "One W has 7 O at 1.94 to 2.27 Å, and lies on a site of Hf, which in the perfect crystal has 7 neighbours at a mean 2.15 Å. One Ba has 7 O at 2.33 to 2.58 Å and 1 W at 3.37 Å, and lies 0.23 Å from a site of Hf, which in the perfect crystal has 7 neighbours at a mean 2.15 Å. The host's other largest moves are O by 0.49 Å, O by 0.40 Å, O by 0.36 Å and O by 0.34 Å. The largest moments, in μB, are 1.48 on W.", "nearest_atoms_Å": ["W -1.21 0.14 -1.17", "Ba 1.20 -0.14 1.17", "O -0.69 1.03 0.47", "O 0.41 -0.97 -1.10", "O 0.08 1.61 -1.90", "O -2.26 1.14 -2.73", "O -1.80 -1.36 -2.59", "O -2.20 -1.40 0.05", "O -2.95 1.22 -0.20", "O 0.16 -2.15 1.83", "O 2.21 1.39 2.72", "O 2.64 1.43 -0.22", "O 2.58 -1.47 2.89", "O 3.03 -1.50 -0.04"]}, "Bader_charges_and_volumes_in_HSE06": "W +2.48 e and 11.2 Å³; Ba +1.55 e and 19.2 Å³", "elastic_dipole_eV": {"HSE06": [31.9, 23.4, 20.2, -0.4, 4.1, 4.4], "DD-r²SCAN": [34.1, 25.0, 23.4, -0.6, 4.5, 4.3], "r²SCAN": [32.8, 24.2, 22.0, -0.5, 4.4, 4.2]}, "relaxation_volume_Å3": {"HSE06": 18.9, "DD-r²SCAN": 21.3, "r²SCAN": 21.1}, "relaxation_volume_with_the_Fermi_level_at_the_conduction_band_Å3": {"HSE06": 18.8, "DD-r²SCAN": 18.8, "r²SCAN": 19.3}, "slopes_of_the_formation_energy": {"meV_per_%_of_biaxial_strain": {"(0 0 1)": {"HSE06": -353, "DD-r²SCAN": -354, "r²SCAN": -347}}, "meV_per_%_of_strain_under_uniaxial_stress": {"[1 0 0]": {"HSE06": -183, "DD-r²SCAN": -201, "r²SCAN": -191}}}}], "levels": [{"transition": "(0/-1)", "notes": ["These charges' lowest forms are different centres, on unlike sites, along unlike axes or with their parts exchanged. So this level and its shifts hold only if the defect can move from one to the other."], "above_the_valence_band_eV": {"HSE06": 3.43, "DD-r²SCAN": 3.78, "r²SCAN": 2.82}, "growth_of_its_distance_from_the_valence_band_meV_per_GPa": {"HSE06": 20, "DD-r²SCAN": 29, "r²SCAN": 26}, "growth_of_its_distance_from_the_conduction_band_meV_per_GPa": {"HSE06": -20, "DD-r²SCAN": -21, "r²SCAN": -21}}, {"transition": "(-1/-2)", "notes": ["These charges' lowest forms are different centres, on unlike sites, along unlike axes or with their parts exchanged. So this level and its shifts hold only if the defect can move from one to the other."], "above_the_valence_band_eV": {"HSE06": 4.03, "DD-r²SCAN": 4.39, "r²SCAN": 3.32}, "growth_of_its_distance_from_the_valence_band_meV_per_GPa": {"HSE06": -6, "DD-r²SCAN": 1, "r²SCAN": -1}, "growth_of_its_distance_from_the_conduction_band_meV_per_GPa": {"HSE06": 6, "DD-r²SCAN": 7, "r²SCAN": 7}}], "agreement_of_the_methods": "Each of the defect's volumes and slopes has 3 methods. Of the 15 that aren't close to zero, they differ on the sign of 1 (the shift of (-1/-2) from the valence band), and their range is a median 5% of the largest size. They differ on the order of the charges' volumes.", "series_in_HSE06": {"hydrostatic_pressure": {"volume_change_%": [-1.5, 0.0, 1.5], "pressure_GPa": [3.05, 0.0, -3.16], "band_gap_eV": [5.732, 5.718, 5.723], "charge_0": {"change_in_formation_energy_meV": [308, 0, -337], "mean_distance_from_Ba_to_its_7_nearest_O_Å": [2.471, 2.488, 2.502], "mean_distance_from_W_to_its_4_nearest_O_Å": [1.893, 1.895, 1.896]}, "charge_-1": {"change_in_formation_energy_meV": [390, 0, -384], "mean_distance_from_W_to_its_3_nearest_O_Å": [1.877, 1.882, 1.886], "mean_distance_from_Ba_to_its_6_nearest_O_Å": [2.463, 2.476, 2.489]}, "charge_-2": {"change_in_formation_energy_meV": [382, 0, -358], "mean_distance_from_W_to_its_5_nearest_O_Å": [2.047, 2.053, 2.063], "mean_distance_from_Ba_to_its_7_nearest_O_Å": [2.461, 2.477, 2.491]}, "(0/-1)_between_different_centres_above_the_valence_band_eV": [3.517, 3.435, 3.388], "(-1/-2)_between_different_centres_above_the_valence_band_eV": [4.027, 4.034, 4.061]}, "biaxial_strain_on_(0 0 1)": {"strain_%": [-2.0, -1.0, 0.0, 1.0, 2.0], "stress_GPa": [-8.91, -4.41, 0.0, 4.24, 8.28], "volume_change_per_unit_strain": 1.08, "band_gap_eV": [5.882, 5.782, 5.718, 5.67, 5.63], "rise_of_the_valence_top_beyond_its_mean_slope_meV": [-37, -8, 0, -7, -28], "charge_0": {"change_in_formation_energy_meV": [403, 224, 0, -268, -579], "mean_distance_from_Ba_to_its_7_nearest_O_Å": [2.477, 2.482, 2.488, 2.495, 2.503], "mean_distance_from_W_to_its_4_nearest_O_Å": [1.889, 1.892, 1.895, 1.897, 1.898]}, "charge_-1": {"change_in_formation_energy_meV": [526, 266, 0, -274, -552], "mean_distance_from_W_to_its_3_nearest_O_Å": [1.88, 1.88, 1.882, 1.884, 1.887], "mean_distance_from_Ba_to_its_6_nearest_O_Å": [2.456, 2.465, 2.476, 2.487, 2.5]}, "charge_-2": {"change_in_formation_energy_meV": [664, 339, 0, -354, -706], "mean_distance_from_W_to_its_5_nearest_O_Å": [2.045, 2.047, 2.053, 2.062, 2.069], "mean_distance_from_Ba_to_its_7_nearest_O_Å": [2.475, 2.476, 2.477, 2.483, 2.494]}, "(0/-1)_between_different_centres_above_the_valence_band_eV": [3.558, 3.477, 3.435, 3.429, 3.463], "(-1/-2)_between_different_centres_above_the_valence_band_eV": [4.173, 4.107, 4.034, 3.954, 3.88]}, "uniaxial_stress_along_[1 0 0]": {"strain_%": [-1.0, 0.0, 1.0], "stress_GPa": [-2.48, 0.0, 2.59], "volume_change_per_unit_strain": 0.49, "band_gap_eV": [5.737, 5.718, 5.7], "charge_0": {"change_in_formation_energy_meV": [112, 0, -129], "mean_distance_from_Ba_to_its_7_nearest_O_Å": [2.485, 2.488, 2.492], "mean_distance_from_W_to_its_4_nearest_O_Å": [1.895, 1.895, 1.895]}, "charge_-1": {"change_in_formation_energy_meV": [135, 0, -149], "mean_distance_from_W_to_its_3_nearest_O_Å": [1.88, 1.882, 1.883], "mean_distance_from_Ba_to_its_6_nearest_O_Å": [2.473, 2.476, 2.479]}, "charge_-2": {"change_in_formation_energy_meV": [178, 0, -188], "mean_distance_from_W_to_its_5_nearest_O_Å": [2.051, 2.053, 2.056], "mean_distance_from_Ba_to_its_7_nearest_O_Å": [2.476, 2.477, 2.479]}, "(0/-1)_between_different_centres_above_the_valence_band_eV": [3.458, 3.435, 3.415], "(-1/-2)_between_different_centres_above_the_valence_band_eV": [4.077, 4.034, 3.995]}}, "run_times": ["HSE06 relaxation and search for lower states of the perfect supercell, in the DFT code (144 atoms): 42 s on one H200.", "HSE06 relaxation and search for lower states, in the DFT code, 3 runs (144 atoms): 51 to 56 s each on one H100.", "HSE06 relaxations and searches for lower states under strain of the perfect supercell, in the DFT code, 2 runs (144 atoms): 76 to 92 s each on one H200.", "HSE06 relaxations and searches for lower states under strain of the perfect supercell, in the DFT code (144 atoms): 138 s on one H100.", "HSE06 relaxations and searches for lower states under strain, in the DFT code, 3 runs (144 atoms): 274 to 355 s each on one H100.", "DD-r²SCAN relaxation and search for lower states of the perfect supercell, in the DFT code (144 atoms): 56 s on one H200.", "DD-r²SCAN relaxation and search for lower states, in the DFT code, 3 runs (144 atoms): 58 to 80 s each on one H100.", "r²SCAN relaxation and search for lower states of the perfect supercell, in the DFT code (144 atoms): 178 s on 16 vCPUs (AMD EPYC).", "r²SCAN relaxation and search for lower states, in the DFT code, 3 runs (144 atoms): 325 to 444 s each on 16 vCPUs (AMD EPYC 9755, Intel Xeon 6975P-C)."]}